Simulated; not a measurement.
{"subject": "a clean grain boundary", "material": "TiSi2 (C54)", "boundary": "(130) twin boundary", "method": "Plane-wave PAW DFT in our DFT code, at 0 K, without vibrations or spin–orbit coupling. The cell is a periodic bicrystal of 120 atoms, with two equivalent boundaries about 12 Å apart. r²SCAN relaxed its atoms (to 0.01 eV/Å, from a shaken start in place of the program's test for saddles) and its third vector, with the other two held at r²SCAN's bulk lattice. The boundary's energy is the bicrystal's excess over the perfect crystal, on the same k-points in the plane. The work of separation is the energy to part one boundary into two faces in the same repeat, so it has no plastic work and no larger reconstruction. The faces are as the cut leaves them, and may keep part of the boundary. r²SCAN relaxed the faces on a coarser mesh, and their energy is on the bicrystal's. The values in PBEsol and RPBE are single points on r²SCAN's structures, scaled evenly to each method's own bulk volume. The bicrystal's mesh has 48 k-points, a Gaussian smearing of 0.15 eV is extrapolated to none, and the smooth cutoff's middle is 450 eV in r²SCAN, 450 eV in PBEsol and 450 eV in RPBE. The search for lower electronic states was on for these energies.", "search": "Potentials only proposed the structures. 765 trials, many with annealing, varied the grains' slide and the boundary's number of atoms, in repeats of up to 2 coincidence cells, at the crystal's own composition. Most ran on the learned potential NEP89, and the learned potential PET-MAD ranked the best. The first two searches, which were independent, ended on the same energy. r²SCAN relaxed 3 candidates, and this is the lowest that ended soundly, or the simplest within 0.003 J/m² plus 0.7% of it. The cut is the weakest that the potential found among 124 flat and wavy ones, with the two weakest compared in r²SCAN.", "lab_check": "Our energies of conducting compounds' boundaries have no lab check, as we found no usable measurement.", "our_tests": "These are of samples from all our crystals. Of 62 boundaries searched again, about three times as long and from other seeds, 4 fell by 3 to 5% in energy and no other by over 1%. In 30, grains 1.7 times as thick changed the energy by 1.3% on average (at most 6.5%), and the excess volume by 0.03 Å (10% of its mean). Relaxing 13 again, with no symmetry and the program's own tolerances and test for saddles, left 12 within 0.5%, while one grain of the other transformed. On six, VASP's r²SCAN was within 3% of our DFT code's in the work of separation, and in the energy within 4%, or 0.003 J/m² for a twin of 0.02.", "doubts": ["Its work of separation is an upper bound, as a larger repeat or a further search may find a weaker cut."], "geometry": {"relation": "The upper grain is the lower one turned by 180° about the boundary's normal.", "disorientation_deg": 60, "lower_grain's_directions": {"x": "[001]", "y": "[3-10]"}, "r²SCAN_lattice_constants_A": [4.779, 8.228, 8.521], "space_group": "Fddd", "in_series": ["twins by 180° about the boundary's normal"]}, "boundary_energy_J_m2": {"r²SCAN": 0.715, "PBEsol": 0.736, "RPBE": 0.668}, "work_of_separation_J_m2": {"r²SCAN": 3.02, "PBEsol": 3.38, "RPBE": 2.57}, "agreement": "The methods agree on the sign of the boundary's energy, and span 10% of r²SCAN's value. The methods agree on the sign of the work of separation, and span 27% of r²SCAN's value.", "r²SCAN_form": {"about": "A bond joins unlike atoms within 3.47 Å, so any between like atoms go uncounted. An atom is disturbed if its nearest shells, of twelve or more atoms, lie, as a root mean square, over a tenth of the shortest bond from their places in either grain. A hole's radius is the distance from its middle to the nearest nucleus. Counts are for one boundary.", "excess_volume_A3_per_A2": -0.06, "repeat_in_coincidence_cells": 1, "repeat's_area_A2": 70.4, "the_boundary's_plane_is": "no mirror or glide plane", "disturbed_atoms_per_nm2": 34.1, "net_bonds_missing_per_nm2": 0.0, "bonds_cut_in_separation_per_nm2": 28.4, "shortest_distances_A": {"bicrystal": {"Si–Si": 2.39, "Si–Ti": 2.46, "Ti–Ti": 3.07}, "bulk": {"Si–Si": 2.52, "Si–Ti": 2.55, "Ti–Ti": 3.19}}, "roomiest_hole's_radius_A": {"bicrystal": 1.82, "bulk": 1.74}}, "r²SCAN_sites": {"about": "The 12 most disturbed of the boundary's unlike sites, and then the bulk's.", "columns": ["element", "height_over_the_boundary_A", "in_each_repeat", "bonds", "shortest_bond_A", "mean_bond_A", "voronoi_volume_A3", "bader_charge_e"], "rows": [["Si", 0.77, 2, 5, 2.53, 2.58, 13.1, -0.79], ["Si", 0.77, 2, 5, 2.53, 2.57, 13.0, -0.75], ["Si", 0.46, 2, 5, 2.58, 2.82, 14.5, -0.44], ["Ti", 0.57, 2, 10, 2.53, 2.63, 13.7, 1.21], ["Ti", 0.43, 2, 11, 2.54, 2.8, 15.1, 1.28], ["Si", 0.33, 2, 6, 2.49, 2.79, 14.8, -0.6], ["Si", 1.92, 2, 5, 2.46, 2.6, 13.7, -0.74], ["Ti", 1.71, 2, 10, 2.53, 2.66, 14.1, 1.25], ["Si", 1.76, 2, 5, 2.5, 2.62, 13.9, -0.63], ["Si", 1.84, 2, 5, 2.56, 2.64, 13.8, -0.68], ["Si", 1.94, 2, 4, 2.61, 2.64, 13.5, -0.58], ["Ti", 1.88, 2, 9, 2.49, 2.61, 13.7, 1.19], ["Ti", "bulk", null, 10, 2.55, 2.67, 14.0, 1.25], ["Si", "bulk", null, 5, 2.55, 2.67, 13.9, -0.62]]}, "r²SCAN_other_forms": [{"repeat_in_coincidence_cells": 1, "boundary_energy_J_m2": 0.868, "excess_volume_A3_per_A2": 0.09}, {"repeat_in_coincidence_cells": 1, "boundary_energy_J_m2": 1.016, "excess_volume_A3_per_A2": 0.13}], "r²SCAN_structure": {"about": "The relaxed bicrystal, in Cartesian Å. One boundary lies at z = 11.84, and the other at about 0.", "cell": [[8.521, 0.0, 0.0], [0.0, 8.265, 0.0], [0.0, 0.0, 23.676]], "atoms": ["Si 5.15 6.51 0.33", "Ti 4.90 1.05 0.43", "Si 5.03 3.83 0.46", "Ti 2.74 5.18 0.57", "Si 2.97 2.67 0.77", "Si 2.95 7.69 0.77", "Ti 0.58 3.08 1.71", "Si 0.50 0.38 1.76", "Si 0.61 5.80 1.84", "Ti 6.98 7.21 1.88", "Si 7.01 4.49 1.92", "Si 6.96 1.62 1.94", "Ti 2.71 1.04 2.82", "Si 4.85 2.47 2.87", "Ti 4.86 5.18 2.90", "Si 2.74 6.56 2.90", "Si 2.71 3.80 3.00", "Si 4.85 7.91 3.01", "Si 0.55 4.48 4.09", "Ti 0.58 7.21 4.09", "Si 0.59 1.69 4.16", "Si 6.98 0.35 4.18", "Ti 6.96 3.08 4.18", "Si 6.95 5.82 4.23", "Si 2.71 2.43 5.25", "Ti 2.70 5.16 5.29", "Si 4.83 6.57 5.31", "Si 2.70 7.93 5.31", "Ti 4.84 1.04 5.34", "Si 4.84 3.78 5.37", "Si 0.58 0.36 6.47", "Ti 0.58 3.09 6.50", "Si 6.96 4.47 6.52", "Si 0.57 5.83 6.53", "Ti 6.96 7.24 6.55", "Si 6.97 1.70 6.59", "Si 2.69 6.58 7.61", "Ti 2.70 1.06 7.66", "Si 2.72 3.78 7.66", "Si 4.85 2.44 7.68", "Ti 4.84 5.19 7.75", "Si 4.81 7.91 7.75", "Si 0.59 4.49 8.83", "Si 6.97 0.33 8.83", "Si 7.00 5.83 8.94", "Ti 0.60 7.22 8.94", "Si 0.59 1.67 8.97", "Ti 6.97 3.10 9.01", "Si 2.70 2.51 9.90", "Si 2.75 7.91 9.92", "Ti 2.71 5.19 9.96", "Si 4.87 6.60 9.99", "Si 4.76 3.76 10.08", "Ti 4.84 1.05 10.13", "Si 7.21 4.71 11.06", "Si 7.23 1.47 11.07", "Ti 7.00 7.22 11.27", "Si 0.77 0.30 11.38", "Ti 0.64 3.09 11.41", "Si 0.89 5.89 11.50", "Si 3.37 1.76 12.17", "Ti 3.62 7.22 12.26", "Si 3.49 4.43 12.29", "Ti 5.78 3.09 12.41", "Si 5.55 5.60 12.61", "Si 5.58 0.58 12.61", "Ti 7.94 5.18 13.55", "Si 8.02 7.89 13.60", "Si 7.91 2.46 13.68", "Ti 1.55 1.05 13.72", "Si 1.51 3.77 13.76", "Si 1.56 6.65 13.77", "Ti 5.81 7.23 14.66", "Si 3.67 5.80 14.71", "Ti 3.66 3.08 14.73", "Si 5.79 1.70 14.74", "Si 5.81 4.46 14.84", "Si 3.67 0.36 14.85", "Si 7.97 3.78 15.93", "Ti 7.94 1.06 15.93", "Si 7.93 6.58 15.99", "Si 1.54 7.92 16.02", "Ti 1.56 5.19 16.02", "Si 1.57 2.44 16.07", "Si 5.81 5.83 17.09", "Ti 5.82 3.10 17.13", "Si 3.69 1.69 17.14", "Si 5.83 0.34 17.15", "Ti 3.68 7.22 17.18", "Si 3.68 4.49 17.21", "Si 7.95 7.91 18.31", "Ti 7.94 5.17 18.34", "Si 1.57 3.79 18.36", "Si 7.95 2.44 18.37", "Ti 1.56 1.03 18.38", "Si 1.55 6.57 18.43", "Si 5.83 1.69 19.44", "Si 5.80 4.48 19.50", "Ti 5.82 7.21 19.50", "Si 3.67 5.82 19.52", "Ti 3.68 3.08 19.58", "Si 3.71 0.35 19.59", "Si 7.93 3.78 20.66", "Si 1.55 7.94 20.67", "Si 1.53 2.43 20.78", "Ti 7.92 1.05 20.78", "Si 7.93 6.60 20.81", "Ti 1.55 5.17 20.85", "Si 5.83 5.75 21.74", "Si 5.77 0.36 21.75", "Ti 5.81 3.08 21.79", "Si 3.65 1.67 21.83", "Si 3.76 4.51 21.92", "Ti 3.68 7.21 21.97", "Si 1.31 3.56 22.90", "Si 1.29 6.80 22.91", "Ti 1.52 1.04 23.11", "Si 7.75 7.97 23.22", "Ti 7.88 5.18 23.25", "Si 7.63 2.38 23.34"]}, "run_times": ["search for the boundary's low forms, on the learned potential NEP89 (in LAMMPS) and the learned potential PET-MAD, 2 runs: 772 to 806 s each on 16 vCPUs (AMD EPYC).", "r²SCAN relaxation of the bulk, in our DFT code (6 atoms): 95 s on 16 vCPUs (AMD EPYC).", "r²SCAN relaxation of one form of the boundary, with single points of it and of the perfect crystal, in our DFT code, 3 runs (120 to 126 atoms): 173 to 286 s each on 16 vCPUs (AMD EPYC).", "r²SCAN single points of the bicrystal and the perfect crystal, in our DFT code, 3 runs (120 to 126 atoms): 276 to 1,348 s each on 32 vCPUs (AMD EPYC).", "search for the weakest cut, on the learned potential PET-MAD (120 atoms): 125 s on 16 vCPUs (AMD EPYC).", "r²SCAN relaxation and single point of the cleaved cell, in our DFT code, 2 runs (120 atoms): 424 to 1,670 s each on 32 vCPUs (AMD EPYC).", "PBEsol relaxation of the bulk, in our DFT code (6 atoms): 78 s on 16 vCPUs (AMD EPYC).", "PBEsol single points of the bicrystal and the perfect crystal, in our DFT code (120 atoms): 438 s on 16 vCPUs (AMD EPYC).", "PBEsol single point of the cleaved cell, in our DFT code (120 atoms): 144 s on 32 vCPUs (AMD EPYC).", "RPBE relaxation of the bulk, in our DFT code (6 atoms): 65 s on 16 vCPUs (AMD EPYC).", "RPBE single points of the bicrystal and the perfect crystal, in our DFT code (120 atoms): 464 s on 16 vCPUs (AMD EPYC).", "RPBE single point of the cleaved cell, in our DFT code (120 atoms): 155 s on 32 vCPUs (AMD EPYC)."]}